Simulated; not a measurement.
{"formula": "FrBrCl2", "space_group": "R-3m", "property": "effective masses", "method": {"name": "r²SCAN+rVV10 without spin–orbit coupling or phonons, as the bare bands' conductivity masses, averaged over each edge's carriers at 300 K", "program": "The DFT code and BoltzTraP2 26.3.1", "known_error": "In our tests against HSE06 with spin–orbit coupling, r²SCAN's mean masses were 8% off for the electrons of 12 semiconductors and 13% off for the holes of nine, which were mostly too light."}, "notes": ["A carrier's mass is the harmonic mean over directions.", "The distance to the next band is the least at one k-point, among the states within 0.1 eV of the edge.", "Spin–orbit coupling on its heavy atoms can change the masses markedly.", "Coordinates of k are in the reciprocal axes of the conventional cell.", "The remaining notes are on the crystal's structure and ground state.", "Nearly all the compounds of Fr from which the hull is built are copies of like elements' compounds, so a missing competing phase is likelier than usual.", "The gap of a halide in r²SCAN+rVV10 is typically 25 to 35% too narrow, by our tests."], "values": {"electron_mass_mₑ": 1.0, "electron_masses_by_direction_mₑ": {"in the ab plane": 9.5, "along c": 0.36}, "electron_density_of_states_mass_mₑ": 4.0, "effective_density_of_conduction_states_at_300_K_per_cm3": 2e+20, "conduction_bottom_at": "near k = (0, 0, 0.58)", "distance_to_the_next_conduction_band_eV": 3.5, "hole_mass_mₑ": 2.7, "hole_masses_by_direction_mₑ": {"in the ab plane": 3.8, "along c": 1.7}, "hole_density_of_states_mass_mₑ": 6.4, "effective_density_of_valence_states_at_300_K_per_cm3": 4e+20, "valence_top_at": "zone-boundary point k = (0, 0.5, 1)", "distance_to_the_next_valence_band_eV": 0.0}, "structure": {"cell": {"a": 6.23, "c": 11.828}, "sites": [["Fr", "3a", 0, 0, 0], ["Br", "3b", 0, 0, 0.5], ["Cl", "6c", 0, 0, 0.2965]], "relaxed_in": "r²SCAN+rVV10", "starting_structure": "a guess, made by putting other elements into another crystal's structure, with its cell estimated from like compounds, by learned potentials and a fit to DFT's volumes"}, "ground_state": {"method": "r²SCAN+rVV10", "program": "dft", "energy_above_hull_meV_per_atom": 0, "magnetic_order": "none"}, "run_times": {"this_property": ["r²SCAN+rVV10 single point with band energies, 3 runs (4 atoms, 80 k-points): from 6 s (bands at 58 k-points) to 22 s (bands at 294 k-points) on 4 vCPUs, summing to 48 s.", "r²SCAN+rVV10 single point with band energies, 2 runs (4 atoms, 80 k-points, bands at 320 k-points): 6 to 7 s each on 16 vCPUs (Intel Xeon).", "BoltzTraP2, band interpolation and Boltzmann transport (4 atoms, 3 bands, 568 irreducible k-points): 9 s on 4 vCPUs (AMD EPYC).", "Together these used 7.3 vCPU-minutes."]}}